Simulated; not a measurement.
{"reaction": "MoF5 + SiCl3 → MoF4 + SiCl3F", "what": "Abstraction in the gas: SiCl3 takes F from Mo.", "about": "One reaction of two uncharged molecules in the gas. The first is a precursor for atomic layer or chemical vapour deposition, a fragment of one or the product of its earlier exchanges, and the other a co-reactant, etchant, by-product or radical that it may meet. Such reactions run where doses overlap, and are only analogues of those on a surface. The reaction was listed by rule, so the same pair may react faster in another way, and its molecules may never have been made. Each is taken as a monomer, though some, such as BH3 and many of Al's, dimerise. Formulas show which atoms are joined, and no multiple bonds.", "method": {"program": "PySCF 2.15.1, in Gaussian basis sets with density fitting. Elements beyond Kr have scalar-relativistic core potentials, and lighter ones no relativity.", "search": "The learned potential OrbMol-v2 searched each molecule's shapes, conformers and spins. It sought the path from random guesses with the bonds half made, and by drawing the free molecules together, and followed each saddle down on both sides. Isomers of one complex are taken to interconvert freely.", "structures": "The lowest few forms of each molecule and the lowest path's saddles were relaxed in ωB97X-D3(BJ), in def2-TZVP with def2-SVP on C and H. So were that path's intermediates, and the reactants' complex and the deepest one where the potential binds them by over 34 kJ/mol, in one whole spin. That functional also gave the harmonic vibrations (by finite differences), the dipoles, the Mayer bond orders and the Hirshfeld charges, whose free atoms are spherical, spin-restricted Hartree–Fock ones.", "energies": "Single points on those structures in def2-TZVPD, with no counterpoise correction. ωB97M-V is the main method, and each molecule has the spin that is lowest in it. Open shells are unrestricted, and so is a singlet saddle, pair's complex or molecule with a partly filled d shell, where ωB97X-D3(BJ) finds that lower. Those states were tested for stability only in that functional, from which the others start. The d⁰ molecules of Cr, Ru and Os were tested too, unless a doubt says otherwise, but are taken as open shells only where all four functionals prefer that by 8 kJ/mol or more, since exact exchange favours it. Other singlet molecules are restricted and untested. r²SCAN has no exact exchange, and usually puts barriers too low. Spin–orbit coupling is left out, but for the levels of free O, OH and halogen atoms, which are from separate first-order PBE0 runs in our DFT code.", "CCSD(T)": "On restricted Hartree–Fock orbitals with a frozen core, in def2-TZVPP, plus MP2's change on going to def2-QZVPP. It isn't extrapolated to a complete basis. Transition metals' outer s and p shells, and the d shells of Ga to Br and In to I, are correlated in these valence bases with no counterpoise correction, which overbinds their saddles and complexes (by up to 26 kJ/mol, or 39%, in a few tests in MP2).", "thermal_terms": "Ideal gases at 1 bar, of rigid rotors with unscaled harmonic vibrations, each in one conformer. The entropy of modes under about 100 cm⁻¹ is damped by Grimme's formula. All the methods share these terms.", "rates": "Transition-state theory from the free reactants over each saddle, with Eckart's tunnelling. That is in series with their meeting, as hard spheres 5 Å across, and with the products' parting, by detailed balance with such a meeting (or for a single product, with its falling apart at kT/h). They're forward rates, in the limit of high pressure, with any complex in a steady state. An error of 10 kJ/mol changes one eightfold at 300 °C. The shared entropies' error can be tenfold too, and isn't in the spread."}, "known_errors": ["Against measurements on small molecules, ωB97M-V missed three of our five marks. Its reaction enthalpies are off by 7 kJ/mol on average (8%) in 27 cases with no transition metal, which passed, and by 20 (24%) in 14 with one, which missed. Its 16 rates of abstraction are off threefold on average, which passed. Its 12 other rates are off twentyfold, and their changes between like cases by 106%, which missed. The worst are its only two of transition metals: Ti(NMe2)4 with NH3 is ten million times too slow, for no known reason, and Fe(CO)4 with H2, which changes spin, 20,000 times too fast. Its 20 activation energies are off by 7 kJ/mol (42%), which missed. In that order CCSD(T), which lacks that Ti case, is off by 6%, 16%, elevenfold, eightfold and 21%. Four more cases have no calculated rate. Nearly all the rates are of silanes and germanes, and none is of Mo, W, Ru, Rh or Ir, nor of an exchange between centres, a silylation, an addition to an oxo or a transfer of O.", "In 47 random cases with a rate, most of them small, a separate search from other random starts gave one over ten times higher in 1 (2%), by 300,000 times, and over ten times lower in 2.", "DFT refines only the potential's lowest saddle for a stage, unless that fails. "], "molecules": {"MoF5": {"spin": "doublet", "reacting_bonds": ["Mo–F 1.81 Å, order 0.96"], "charges_e": ["Mo +1.08"], "dipole_D": 0.73, "symmetry_number": 2}, "SiCl3": {"spin": "doublet", "dipole_D": 0.59, "symmetry_number": 3}, "MoF4": {"spin": "triplet", "other_spins_over_it_kJ_mol": {"singlet, as one determinant that mixes spins (⟨S²⟩ is 0.99 in ωB97M-V), so the pure spin's gap can be twice this": {"ωB97M-V": 38.1, "PW6B95-D3(BJ)": 38.0, "PBE0-D3(BJ)": 41.0, "r²SCAN-D4": 48.9}}, "charges_e": ["Mo +1.01"], "dipole_D": 0.02, "symmetry_number": 12}, "SiCl3F": {"spin": "singlet", "reacting_bonds": ["Si–F 1.58 Å, order 1.18"], "charges_e": ["Si +0.42"], "dipole_D": 0.54, "symmetry_number": 3}}, "reaction_enthalpy_at_298_K_kJ_mol": {"ωB97M-V": -267.6, "PW6B95-D3(BJ)": -248.7, "PBE0-D3(BJ)": -236.8, "r²SCAN-D4": -200.8, "CCSD(T)": -261.7, "range": "66.8 kJ/mol, 27% of their mean size", "signs": "agree"}, "of_which_zero_point_kJ_mol": 0.2, "reaction_entropy_at_298_K_J_mol_K": -7.7, "ωB97M-V_reaction_free_energy_at_1_bar_kJ_mol": {"100 °C": -264.6, "200 °C": -263.6, "300 °C": -262.6, "400 °C": -261.5}, "paths": [{"whole_spin": "triplet", "tries": 80, "path": "The lowest found. A lower one may exist.", "stages": [{"no_saddle_in_DFT": "On the potential the free reactants can fall together into the products' complex with no barrier. ωB97X-D3(BJ) single points at 20 places on that approach, from +7 to -305 kJ/mol over those molecules in their lowest spins, rise by 4 kJ/mol, so there may be a barrier of up to about that, but a search from their top found no saddle of this reaction."}], "lowest_complexes_found": [{"what": "the products' complex", "enthalpy_over_the_free_reactants_at_298_K_kJ_mol": {"ωB97M-V": -302.4, "PW6B95-D3(BJ)": -282.3, "PBE0-D3(BJ)": -266.3, "r²SCAN-D4": -237.2, "range": "65.2 kJ/mol, 24% of their mean size", "signs": "agree"}, "entropy_at_298_K_J_mol_K": -158.1, "parting": ["Mo–F 2.35 Å, order 0.14"], "forming": ["Si–F 1.62 Å, order 0.95"], "charge_on_the_first_reactants_atoms_e": -0.28, "spin_on_them": 1.99}, {"what": "the reactants' complex", "enthalpy_over_the_free_reactants_at_298_K_kJ_mol": {"ωB97M-V": -26.3, "PW6B95-D3(BJ)": -26.0, "PBE0-D3(BJ)": -22.0, "r²SCAN-D4": -26.4, "range": "4.4 kJ/mol, 17% of their mean size", "signs": "agree"}, "entropy_at_298_K_J_mol_K": -164.3, "parting": ["Mo–F 1.90 Å, order 0.77"], "forming": ["Si–F 2.73 Å, order 0.06"], "other_bonds_between_the_two": ["Mo–Cl 2.67 Å, order 0.42"], "charge_on_the_first_reactants_atoms_e": -0.17, "spin_on_them": 1.03}]}], "rates": {"no_saddle": "The methods enter only by the reaction's free energy, so their agreement says nothing of the rate's error.", "°C": [100, 200, 300, 400], "log10_rate_constant_cm3_per_molecule_and_s": {"hard spheres": [-9.6, -9.6, -9.5, -9.5]}, "ωB97M-V_log10_chance_per_collision": [0.0, 0.0, 0.0, 0.0], "ωB97M-V_limited_at_300_°C_by": "the reactants' meeting, so this is only a ceiling, and the need to line up can make the real rate far lower"}, "notes_on_the_results": {"doubts": ["A stage of the triplet path has no saddle in DFT, and its rate takes that stage to be no bottleneck."]}, "run_times": ["search over shapes, conformers and spins, with the learned potential OrbMol-v2, 4 runs (4 to 6 atoms): 13 to 29 s each on 4 vCPUs (AMD EPYC).", "ωB97X-D3(BJ) relaxations and vibrations, and single points in four functionals, in PySCF, 2 runs (5 to 6 atoms): 743 to 1,001 s each on 16 vCPUs (AMD EPYC).", "ωB97X-D3(BJ) relaxations and vibrations, and single points in four functionals, in PySCF (4 atoms): 217 s on 4 vCPUs (AMD EPYC).", "ωB97X-D3(BJ) relaxations and vibrations, and single points in four functionals, in PySCF (5 atoms): 98 s on 8 vCPUs (AMD EPYC).", "search for a reaction's path, with the learned potential OrbMol-v2 (10 atoms): 220 s on 16 vCPUs (AMD EPYC).", "ωB97X-D3(BJ) single points along a path, and a saddle search from its top, in PySCF (10 atoms): 10,753 s on 16 vCPUs (AMD EPYC).", "ωB97X-D3(BJ) relaxation of a complex, its vibrations, and single points in four functionals, in PySCF, 2 runs (10 atoms): 1,548 to 2,669 s each on 16 vCPUs (AMD EPYC).", "CCSD(T) in a triple-zeta basis, and MP2 in that and a quadruple-zeta one, in PySCF (6 atoms): 2,412 s on 16 vCPUs (AMD EPYC).", "CCSD(T) in a triple-zeta basis, and MP2 in that and a quadruple-zeta one, in PySCF, 3 runs (4 to 5 atoms): 212 to 1,399 s each on 8 vCPUs (AMD EPYC)."]}